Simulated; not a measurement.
{"material": "Fd-3m YNi₂(111) on R-3 Zn₂SiO₄(21-31)", "family": "metals on semiconductors and insulators", "design": {"substrate": "Zn2SiO4", "film": "YNi2", "fit": 1}, "method": "One abrupt interface between two stoichiometric slabs in vacuum, at 0 K, with the film strained to the substrate. Indices are on the axes of each space group's standard setting. Each crystal was relaxed beforehand in r²SCAN+rVV10 in VASP. The learned potential PET-MAD ranked its faces and endings, and with D3 chose the arrangement, and but for magnetic metals and some other magnets set the film's thinning and inner displacements and each slab's far face, which DFT holds as they are. r²SCAN+rVV10 in our DFT code (PAW, 480 eV, dipole correction) relaxed up to 6 Å on each side of the interface, and the same atoms of each slab alone, for up to three pairs of endings. The values are those of the pair with the highest work of separation less the cost of its two cuts, which is the potential's less what the bare slabs gain in DFT. Band edges are those of the unstrained bulk crystals in HSE06, plus any spin–orbit shift from r²SCAN in VASP, lined up by the atoms' potentials in each slab's middle, and followed to the interface along any field there.", "check_against_measurements": {"summary": "The barriers were compared with published measurements on 249 pairs, whatever face was measured and with a pair's two barriers related by its measured gap, and were 0.45 eV off for electrons and 0.53 for holes (root mean square), with the largest misses on wide gaps. Their differences between two substrates under one metal beat predicting none, though for electrons only narrowly without the gaps of over 5 eV, but those between two metals on one substrate didn't: they were 0.44 eV off against 0.38, though 70% of those measured at 0.2 eV or more had the right sign. The works were compared with those of 62 pairs, mostly from liquid drops on ceramics or glass and then raised by 28% (the median by which the solid metals' calculated surface energies exceed their liquids' measured surface tensions), and were 0.76 J/m² too high on average, most of all on nitrides, SiC and diamond, and their differences were worse than predicting none (1.04 against 0.54 J/m²). The dipole is unchecked. Where two metals' barriers were calculated to differ by 0.65 eV or more, the measured difference was typically a third of that, so a ranking of metals is the calculation's, and may not hold in real contacts. The 25 electron barriers that were calculated at 0.6 eV or less, with 1.5 eV or more for holes, were 0.5 eV too low on average. About a fifth of the library was added after this comparison: most of its magnets, ordered alloys and semimetals, every crystal of over 24 atoms, and those with Pr, Nd or a noble gas. Eleven electron barriers with those metals, seven of them Cr's, were then 0.77 eV off, or 0.43 without Cr on BN, which was 2.2 eV too low. Three more were stopped unfinished.", "properties": {"electron barrier": {"bar": "missed, with an error in a change of substrate of 0.63 eV, against a bar of 0.40 and 1.31 for predicting no change", "least_change_taken_as_resolved": "0.65 eV"}, "hole barrier": {"bar": "missed, with an error in a change of substrate of 0.80 eV, against a bar of 0.40 and 1.71 for predicting no change", "least_change_taken_as_resolved": "0.8 eV"}}, "failed": {"a barrier's change between two metals on one substrate": "an error of 0.44 eV, against a bar of 0.40 and 0.38 for predicting no change", "work of separation": "an error in a change of 1.04 J/m², against a bar of 0.45 and 0.54 for predicting no change"}}, "known_limit": "Against measurements of liquid metals on crystals with a gap, this method's works of separation did worse than predicting no change. They are those of ideal, clean faces, and can be many times the measured ones, above all on diamond, SiC and nitrides.", "warnings": ["Only those faces of Zn₂SiO₄ that have small cells were tried, so it may have one of lower energy.", "Nothing tests how far the two crystals would react in time, or whether this interface could be grown. Other faces, endings or oxygen contents can give very different values."], "caution": "Some of these results are doubtful; see the notes after them.", "substrate": {"formula": "Zn2SiO4", "space_group": "R-3", "lattice_lengths_A": [13.916, 13.916, 9.281], "face": "(21-31)", "cells_in_the_ending": 1, "outer_planes_before_relaxing": "Zn₂, Zn₂O₄ at 0.5 Å, ZnO₃ at 0.9 Å, ZnO at 1.1 Å (the cut goes through a plane of Zn₃, and leaves it partly filled, with Zn₂)", "on_the_relaxed_bare_face": "each element's outermost atom lies at a depth of 0.0 Å for O, 0.3 Å for Zn and 1.0 Å for Si", "hse06_gap_eV": 4.85, "r2scan_rvv10_gap_without_spin_orbit_coupling_eV": 3.43, "spin_orbit_coupling_included": true, "bare_ionisation_energy_eV": 8.25, "bare_electron_affinity_eV": 3.4}, "film": {"formula": "YNi2", "space_group": "Fd-3m", "lattice_lengths_A": [7.101, 7.101, 7.101], "face": "(111)", "cells_in_the_ending": 1, "outer_planes_before_relaxing": "Y, Ni₃ at 1.5 Å", "on_the_relaxed_bare_face": "each element's outermost atom lies at a depth of 0.0 Å for Y and 1.5 Å for Ni", "note": "The lattice lengths are the unstrained crystal's, and the bare levels the strained film's.", "bare_work_function_eV": 2.69}, "fit": "6 cells of YNi₂(111) on 1 of Zn₂SiO₄(21-31), with [1-21] along [1-10-1], in 126.9 Å² and 318 atoms; the film is strained by +0.8% and −3.9% in the plane and +1.4% along its normal", "values": {"electron_barrier_eV": 0.79, "hole_barrier_eV": 4.06, "work_of_separation_J_per_m2": 3.35, "shortest_distance_across_A": 2.19, "interface_dipole_eV": -1.49}, "standard_errors": {}, "definitions": {"electron_barrier_eV": "The substrate's conduction edge less the Fermi level.", "hole_barrier_eV": "The Fermi level less the substrate's valence edge.", "work_of_separation_J_per_m2": "The energy to part the interface into two relaxed slabs, with the film still strained.", "shortest_distance_across_A": "The shortest distance between an atom of the substrate and one of the film.", "interface_dipole_eV": "How far joining raises the film's levels against the substrate's, from where a common vacuum level puts them."}, "search": ["the learned potential PET-MAD, with D3's dispersion, relaxed 48 placings of 3 pairs of endings, and has a work of separation of 3.52 J/m² for this one", "Zn₂SiO₄ ends, before relaxing and in one cell of its face, in Zn₂, Zn₂O₄ at 0.5 Å, ZnO₃ at 0.9 Å, ZnO at 1.1 Å (the cut goes through a plane of Zn₃, and leaves it partly filled, with Zn₂)", "YNi₂ ends, before relaxing and in one cell of its face, in Y, Ni₃ at 1.5 Å"], "other_endings": ["in the same DFT with YNi₂ ending in Y, Ni at 0.5 Å, Y at 1.0 Å, Ni₃ at 2.6 Å, which ranks 0.25 J/m² behind: electron barrier 0.39 eV, hole barrier 4.46 eV, dipole −0.75 eV and work of separation 3.21 J/m², with a bare work function of 3.04 eV for YNi₂ and Y–O nearest across (its joined cell's furthest atom, of Zn, moved 2.83 Å; less sure, for charge in r²SCAN's own bands, a rearranged joined cell, a rearranged bare slab, the start of a reaction or of mixing and a slab that may have changed form)", "in the same DFT with YNi₂ ending in Ni, Y at 0.5 Å, Ni₃ at 2.0 Å, which ranks 0.47 J/m² behind: electron barrier 0.98 eV, hole barrier 3.87 eV, dipole −0.66 eV and work of separation 2.89 J/m², with a bare work function of 3.72 eV for YNi₂ and Ni–O nearest across (its joined cell's furthest atom, of Zn, moved 1.67 Å; less sure, for a rearranged joined cell, a rearranged bare slab and the start of a reaction or of mixing)"], "bonding": "shortest distance across 2.19 Å (Y–O, the film's atom first); contacts within 1.17 times their covalent radii and 0.7 Å of both atoms' shortest: Y–O 14.2 per nm² at 2.19–2.86 Å, Ni–Zn 12.6 per nm² at 2.22–2.72 Å, Y–Si 1.6 per nm² at 2.91–2.98 Å", "structure": {"cell_A": [[8.61, 0.0, 0.0], [0.698, 14.738, 0.0], [0.0, 0.0, 46.08]], "symbols": "Zn Zn O O O Zn O Zn O O O Zn O Zn Si Si O O O O Si Si O O O O Si Si Zn O Zn O O O Zn O Zn O O O Zn Zn Zn Zn O O O Zn O Zn O O O Zn O Zn Si Si O O O O Si Si O O O O Si Si Zn O Zn O O O Zn O Zn O O O Zn Zn Zn Zn O O O Zn O Zn O O O Zn O Zn Si Si O O O O Si Si O O O O Si Si Zn O Zn O O O Zn O Zn O O O Zn Zn Zn Zn O O O Zn O Zn O O O Zn O Zn Si Si O O O O Si Si O O O O Si Si Zn O Zn O O O Zn O Zn O O O Zn Zn Zn Zn O O O Zn O Zn O O O Zn O Zn Si Si O O O O Si Si O O O O Si Si Zn O Zn O O O Zn O Zn O O O Zn Zn Ni Y Ni Ni Ni Y Ni Y Ni Ni Ni Y Ni Y Ni Ni Ni Y Ni Y Ni Ni Ni Y Ni Y Ni Ni Ni Y Ni Y Ni Ni Ni Y Ni Y Ni Ni Ni Y Ni Y Ni Ni Ni Y Ni Y Ni Ni Ni Y Ni Y Ni Ni Ni Y Ni Y Ni Ni Ni Y Ni Y Ni Ni Ni Y Ni Y Ni Ni Ni Y Ni Y Ni Ni Ni Y Ni Y Ni Ni Ni Y Ni Y Ni Ni Ni Y Ni Y Ni Ni Ni Y Ni Y Ni Ni Ni Y", "substrate_atoms": 210, "positions_from_the_learned_potential_A": [[7.27, 10.04, 7.47], [0.17, 2.16, 7.23], [7.82, 0.3, 6.98], [1.21, 3.75, 7.18], [7.14, 8.38, 6.9], [6.03, 0.0, 7.41], [4.54, 7.96, 7.26], [2.92, 7.16, 7.59], [1.68, 13.05, 7.3], [5.34, 13.55, 7.44], [7.08, 3.22, 7.71], [7.74, 5.02, 7.91], [1.41, 8.21, 7.73], [2.54, 11.67, 8.1], [5.99, 7.81, 7.88], [0.97, 14.28, 8.02], [6.98, 11.64, 8.23], [1.17, 0.85, 8.39], [6.33, 6.25, 8.3], [3.18, 5.38, 8.32], [1.85, 4.43, 8.51], [5.53, 12.41, 8.54], [4.32, 11.29, 8.58], [1.19, 10.54, 8.97], [5.83, 1.23, 8.92], [0.62, 5.41, 9.0], [6.52, 2.67, 9.15], [1.4, 8.9, 9.16], [4.87, 5.45, 9.34], [6.03, 8.81, 9.26], [8.43, 11.81, 9.58], [8.85, 13.69, 9.42], [2.22, 3.35, 9.67], [5.39, 3.65, 9.8], [4.41, 9.73, 9.83], [2.85, 8.62, 9.9], [0.98, 1.91, 9.99], [8.89, 8.29, 10.18], [5.68, 13.02, 10.05], [7.79, 2.65, 10.19], [5.36, 0.14, 10.44], [8.83, 6.4, 10.59], [3.81, 2.96, 10.7], [7.22, 9.05, 10.79], [4.87, 6.45, 11.05], [7.71, 10.92, 11.14], [3.84, 1.08, 11.18], [3.16, 7.33, 11.31], [1.24, 0.62, 11.4], [9.06, 14.15, 11.34], [7.31, 5.6, 11.49], [1.81, 5.99, 11.63], [4.38, 10.48, 11.71], [5.05, 12.32, 11.75], [6.72, 0.33, 11.79], [7.66, 3.73, 11.81], [2.69, 0.44, 12.11], [6.09, 6.48, 12.13], [3.45, 3.97, 12.31], [6.65, 8.0, 12.34], [3.66, 13.58, 12.38], [9.2, 12.61, 12.57], [7.94, 11.57, 12.62], [2.07, 4.77, 12.67], [0.8, 3.73, 12.72], [6.35, 2.75, 12.91], [3.35, 8.34, 12.95], [6.56, 12.37, 12.98], [3.91, 9.85, 13.16], [6.62, 1.16, 13.18], [2.35, 12.62, 13.48], [2.55, 1.25, 13.52], [4.95, 4.0, 13.54], [5.65, 5.82, 13.56], [8.21, 10.37, 13.7], [2.72, 10.75, 13.84], [0.92, 2.22, 13.96], [8.05, 0.97, 13.96], [6.87, 9.0, 14.0], [5.45, 0.52, 14.11], [2.29, 5.44, 14.14], [5.16, 9.88, 14.21], [2.77, 7.29, 14.48], [6.18, 13.38, 14.59], [1.18, 10.06, 14.79], [3.9, 1.41, 14.9], [2.21, 13.56, 15.17], [4.38, 3.26, 15.24], [1.22, 8.18, 15.27], [9.1, 14.44, 15.38], [7.23, 7.73, 15.42], [5.75, 6.48, 15.42], [4.64, 12.69, 15.54], [7.77, 13.06, 15.69], [1.02, 2.88, 15.82], [1.72, 4.71, 15.84], [4.12, 7.45, 15.86], [5.02, 10.82, 15.9], [8.66, 7.54, 16.2], [3.45, 13.59, 16.22], [0.81, 11.07, 16.4], [3.32, 0.36, 16.43], [0.32, 5.95, 16.47], [5.87, 4.97, 16.66], [4.6, 3.93, 16.71], [8.04, 11.87, 16.76], [6.77, 10.83, 16.81], [3.71, 9.85, 17.0], [8.63, 0.7, 17.04], [3.22, 4.73, 17.07], [0.58, 2.22, 17.25], [3.98, 8.26, 17.27], [7.63, 4.98, 17.57], [8.52, 8.35, 17.61], [2.31, 11.1, 17.63], [3.01, 12.93, 17.65], [4.88, 2.74, 17.78], [8.0, 3.12, 17.93], [6.89, 9.32, 18.05], [5.41, 8.07, 18.05], [3.54, 1.36, 18.09], [2.81, 7.62, 18.2], [8.26, 12.55, 18.23], [1.82, 2.24, 18.3], [8.74, 14.39, 18.57], [2.85, 5.74, 18.68], [6.46, 2.43, 18.88], [1.26, 8.51, 18.99], [7.48, 5.93, 19.26], [1.74, 10.36, 19.33], [6.5, 0.54, 19.36], [5.77, 6.8, 19.47], [3.9, 0.1, 19.51], [3.11, 13.59, 19.51], [1.31, 5.05, 19.63], [4.43, 5.43, 19.77], [6.99, 9.98, 19.9], [7.69, 11.81, 19.93], [1.49, 14.56, 19.95], [1.68, 3.19, 19.99], [6.02, 14.64, 20.29], [8.73, 5.95, 20.31], [6.08, 3.44, 20.49], [0.68, 7.46, 20.52], [6.29, 13.05, 20.56], [3.23, 12.07, 20.75], [1.97, 11.04, 20.8], [4.7, 4.23, 20.84], [3.44, 3.2, 20.9], [0.38, 2.22, 21.08], [5.99, 7.81, 21.13], [0.59, 11.83, 21.15], [6.58, 9.31, 21.33], [0.63, 0.63, 21.34], [4.99, 12.09, 21.64], [5.26, 0.7, 21.7], [7.59, 3.46, 21.7], [8.31, 5.28, 21.77], [2.22, 9.83, 21.88], [5.41, 10.24, 22.01], [3.59, 1.61, 21.94], [2.07, 0.46, 22.09], [0.93, 8.39, 22.19], [8.1, 0.01, 22.32], [4.88, 4.89, 22.36], [7.83, 9.31, 22.37], [5.53, 6.7, 22.65], [8.75, 12.86, 22.72], [3.85, 9.5, 22.85], [6.55, 0.91, 23.14], [4.85, 13.2, 23.27], [6.98, 2.81, 23.45], [4.0, 7.65, 23.46], [3.05, 13.9, 23.45], [1.41, 7.06, 23.54], [8.55, 5.79, 23.67], [7.22, 12.11, 23.68], [1.84, 12.44, 23.65], [3.82, 2.2, 23.79], [4.21, 4.16, 24.04], [6.95, 6.89, 23.97], [7.72, 10.28, 24.03], [2.81, 7.03, 24.38], [6.09, 13.08, 24.33], [3.47, 10.45, 24.53], [6.86, 14.48, 24.64], [3.11, 5.52, 24.93], [8.21, 4.45, 25.22], [7.04, 3.31, 24.99], [2.12, 11.32, 24.78], [0.77, 10.44, 25.09], [6.58, 9.31, 25.24], [2.16, 0.34, 25.12], [5.57, 3.85, 25.5], [3.27, 1.55, 25.14], [6.91, 7.71, 25.37], [2.99, 5.54, 26.99], [2.75, 7.98, 25.71], [6.07, 11.98, 27.45], [5.4, 12.54, 25.72], [7.42, 2.04, 25.94], [2.65, 2.77, 26.03], [1.49, 7.99, 27.18], [8.29, 7.33, 26.15], [6.37, 0.33, 26.6], [5.55, 7.31, 26.2], [2.32, 12.05, 26.24], [4.37, 0.93, 26.2], [9.17, 14.09, 27.68], [5.56, 5.83, 27.4], [6.1, 10.23, 39.18], [3.24, 10.21, 39.12], [5.21, 6.58, 37.33], [5.32, 9.0, 37.34], [3.14, 7.79, 37.34], [3.24, 10.25, 35.89], [4.55, 7.81, 35.28], [6.1, 10.28, 34.8], [3.89, 9.06, 33.24], [4.0, 11.51, 33.24], [5.99, 7.82, 33.24], [5.99, 10.17, 31.66], [3.28, 10.26, 31.13], [4.47, 7.86, 29.75], [2.62, 11.66, 29.23], [2.37, 9.3, 28.99], [4.69, 10.44, 28.92], [4.49, 9.33, 26.19], [5.87, 5.32, 39.18], [3.01, 5.3, 39.12], [4.98, 1.66, 37.33], [5.09, 4.09, 37.34], [2.91, 2.88, 37.34], [3.0, 5.33, 35.89], [4.32, 2.9, 35.28], [5.87, 5.37, 34.8], [3.66, 4.14, 33.24], [3.77, 6.6, 33.24], [5.75, 2.91, 33.24], [5.78, 5.51, 31.65], [2.96, 5.37, 31.18], [4.32, 2.94, 30.63], [2.15, 6.54, 29.04], [2.09, 4.15, 28.99], [4.21, 5.21, 29.12], [4.58, 2.9, 27.35], [1.68, 7.77, 39.18], [7.43, 7.75, 39.12], [0.79, 4.12, 37.33], [0.9, 6.55, 37.34], [7.33, 5.33, 37.34], [7.43, 7.79, 35.89], [8.74, 5.36, 35.28], [1.68, 7.83, 34.8], [8.08, 6.6, 33.24], [8.19, 9.06, 33.24], [1.56, 5.37, 33.24], [1.84, 7.81, 31.67], [7.44, 7.86, 31.23], [8.75, 5.41, 30.63], [6.8, 9.12, 29.2], [6.81, 6.62, 29.28], [8.84, 7.94, 29.24], [8.52, 5.44, 27.26], [5.64, 0.41, 39.18], [2.78, 0.38, 39.12], [5.44, 11.49, 37.33], [5.56, 13.92, 37.34], [3.37, 12.7, 37.34], [2.77, 0.42, 35.89], [4.78, 12.72, 35.28], [5.63, 0.46, 34.8], [4.12, 13.97, 33.24], [3.54, 1.69, 33.24], [6.22, 12.74, 33.24], [5.63, 0.42, 31.68], [2.78, 0.44, 31.21], [4.85, 12.79, 30.27], [2.14, 1.78, 29.29], [2.59, 14.14, 29.14], [4.22, 0.51, 29.17], [3.71, 13.67, 26.78], [1.45, 2.86, 39.18], [7.2, 2.84, 39.12], [1.25, 13.94, 37.33], [0.67, 1.63, 37.34], [7.09, 0.42, 37.34], [7.19, 2.88, 35.89], [8.51, 0.44, 35.28], [1.45, 2.92, 34.8], [7.84, 1.69, 33.24], [7.96, 4.14, 33.24], [1.33, 0.45, 33.24], [1.43, 2.89, 31.73], [7.13, 2.96, 31.2], [8.46, 0.53, 30.43], [6.52, 4.2, 29.12], [6.4, 1.7, 29.15], [8.57, 3.04, 29.22], [0.78, 1.98, 26.89], [1.92, 12.69, 39.18], [7.66, 12.66, 39.12], [1.02, 9.03, 37.33], [1.13, 11.46, 37.34], [7.56, 10.24, 37.34], [7.66, 12.7, 35.89], [8.97, 10.27, 35.28], [1.91, 12.74, 34.8], [8.31, 11.51, 33.24], [8.42, 13.97, 33.24], [1.8, 10.28, 33.24], [2.0, 12.77, 31.74], [7.62, 12.76, 31.27], [9.01, 10.26, 30.7], [7.04, 13.94, 28.89], [7.07, 11.46, 29.36], [9.12, 12.68, 29.45], [0.65, 10.92, 27.32]], "relaxed_positions_A": [[7.27, 10.04, 7.47], [0.17, 2.16, 7.23], [7.82, 0.3, 6.98], [1.21, 3.75, 7.18], [7.14, 8.38, 6.9], [6.03, 0.0, 7.41], [4.54, 7.96, 7.26], [2.92, 7.16, 7.59], [1.68, 13.05, 7.3], [5.34, 13.55, 7.44], [7.08, 3.22, 7.71], [7.74, 5.02, 7.91], [1.41, 8.21, 7.73], [2.54, 11.67, 8.1], [5.99, 7.81, 7.88], [0.97, 14.28, 8.02], [6.98, 11.64, 8.23], [1.17, 0.85, 8.39], [6.33, 6.25, 8.3], [3.18, 5.38, 8.32], [1.85, 4.43, 8.51], [5.53, 12.41, 8.54], [4.32, 11.29, 8.58], [1.19, 10.54, 8.97], [5.83, 1.23, 8.92], [0.62, 5.41, 9.0], [6.52, 2.67, 9.15], [1.4, 8.9, 9.16], [4.87, 5.45, 9.34], [6.03, 8.81, 9.26], [8.43, 11.81, 9.58], [8.85, 13.69, 9.42], [2.22, 3.35, 9.67], [5.39, 3.65, 9.8], [4.41, 9.73, 9.83], [2.85, 8.62, 9.9], [0.98, 1.91, 9.99], [8.89, 8.29, 10.18], [5.68, 13.02, 10.05], [7.79, 2.65, 10.19], [5.36, 0.14, 10.44], [8.83, 6.4, 10.59], [3.81, 2.96, 10.7], [7.22, 9.05, 10.79], [4.87, 6.45, 11.05], [7.71, 10.92, 11.14], [3.84, 1.08, 11.18], [3.16, 7.33, 11.31], [1.24, 0.62, 11.4], [9.06, 14.15, 11.34], [7.31, 5.6, 11.49], [1.81, 5.99, 11.63], [4.38, 10.48, 11.71], [5.05, 12.32, 11.75], [6.72, 0.33, 11.79], [7.66, 3.73, 11.81], [2.69, 0.44, 12.11], [6.09, 6.48, 12.13], [3.45, 3.97, 12.31], [6.65, 8.0, 12.34], [3.66, 13.58, 12.38], [9.2, 12.61, 12.57], [7.94, 11.57, 12.62], [2.07, 4.77, 12.67], [0.8, 3.73, 12.72], [6.35, 2.75, 12.91], [3.35, 8.34, 12.95], [6.56, 12.37, 12.98], [3.91, 9.85, 13.16], [6.62, 1.16, 13.18], [2.35, 12.62, 13.48], [2.55, 1.25, 13.52], [4.95, 4.0, 13.54], [5.65, 5.82, 13.56], [8.21, 10.37, 13.7], [2.72, 10.75, 13.84], [0.92, 2.22, 13.96], [8.05, 0.97, 13.96], [6.87, 9.0, 14.0], [5.45, 0.52, 14.11], [2.29, 5.44, 14.14], [5.16, 9.88, 14.21], [2.77, 7.29, 14.48], [6.18, 13.38, 14.59], [1.18, 10.06, 14.79], [3.9, 1.41, 14.9], [2.21, 13.56, 15.17], [4.38, 3.26, 15.24], [1.22, 8.18, 15.27], [9.1, 14.44, 15.38], [7.23, 7.73, 15.42], [5.75, 6.48, 15.42], [4.64, 12.69, 15.54], [7.77, 13.06, 15.69], [1.02, 2.88, 15.82], [1.72, 4.71, 15.84], [4.12, 7.45, 15.86], [5.02, 10.82, 15.9], [8.66, 7.54, 16.2], [3.45, 13.59, 16.22], [0.81, 11.07, 16.4], [3.32, 0.36, 16.43], [0.32, 5.95, 16.47], [5.87, 4.97, 16.66], [4.6, 3.93, 16.71], [8.04, 11.87, 16.76], [6.77, 10.83, 16.81], [3.71, 9.85, 17.0], [8.63, 0.7, 17.04], [3.22, 4.73, 17.07], [0.58, 2.22, 17.25], [3.98, 8.26, 17.27], [7.63, 4.98, 17.57], [8.52, 8.35, 17.61], [2.31, 11.1, 17.63], [3.01, 12.93, 17.65], [4.88, 2.74, 17.78], [8.0, 3.12, 17.93], [6.89, 9.32, 18.05], [5.41, 8.07, 18.05], [3.54, 1.36, 18.09], [2.81, 7.62, 18.2], [8.26, 12.55, 18.23], [1.82, 2.24, 18.3], [8.74, 14.39, 18.57], [2.85, 5.74, 18.68], [6.46, 2.43, 18.88], [1.26, 8.51, 18.99], [7.48, 5.93, 19.26], [1.74, 10.36, 19.33], [6.5, 0.54, 19.36], [5.77, 6.8, 19.47], [3.9, 0.1, 19.51], [3.11, 13.59, 19.51], [1.31, 5.05, 19.63], [4.43, 5.43, 19.77], [6.99, 9.98, 19.9], [7.69, 11.81, 19.93], [1.49, 14.56, 19.95], [1.68, 3.19, 19.99], [6.02, 14.64, 20.29], [8.73, 5.95, 20.31], [6.08, 3.44, 20.49], [0.68, 7.46, 20.52], [6.29, 13.05, 20.56], [3.23, 12.07, 20.75], [1.97, 11.04, 20.8], [4.7, 4.23, 20.84], [3.44, 3.2, 20.9], [0.38, 2.22, 21.08], [5.99, 7.81, 21.13], [0.59, 11.83, 21.15], [6.57, 9.31, 21.33], [0.63, 0.63, 21.35], [4.99, 12.1, 21.66], [5.25, 0.72, 21.69], [7.58, 3.46, 21.73], [8.31, 5.28, 21.76], [2.22, 9.82, 21.86], [5.39, 10.23, 22.0], [3.59, 1.62, 21.98], [2.08, 0.44, 22.08], [0.91, 8.4, 22.21], [8.09, 0.01, 22.3], [4.89, 4.88, 22.35], [7.83, 9.33, 22.37], [5.5, 6.7, 22.66], [8.75, 12.86, 22.74], [3.84, 9.49, 22.86], [6.54, 0.9, 23.15], [4.84, 13.22, 23.26], [6.99, 2.78, 23.45], [3.94, 7.63, 23.39], [3.04, 13.92, 23.49], [1.37, 7.07, 23.56], [8.51, 5.81, 23.7], [7.2, 12.11, 23.64], [1.83, 12.45, 23.66], [3.8, 2.22, 23.82], [4.2, 4.18, 24.06], [6.9, 6.89, 23.97], [7.71, 10.3, 24.05], [2.78, 7.04, 24.38], [6.07, 13.08, 24.32], [3.46, 10.46, 24.51], [6.85, 14.48, 24.63], [3.08, 5.53, 24.92], [8.19, 4.47, 25.18], [7.03, 3.31, 24.99], [2.11, 11.32, 24.78], [0.76, 10.45, 25.08], [6.53, 9.32, 25.2], [2.19, 0.32, 25.13], [5.56, 3.84, 25.47], [3.28, 1.55, 25.18], [6.86, 7.72, 25.38], [2.95, 5.48, 27.03], [2.77, 8.04, 25.67], [6.23, 12.18, 27.44], [5.38, 12.52, 25.7], [7.42, 2.06, 25.96], [2.64, 2.76, 26.07], [1.58, 7.96, 27.21], [8.25, 7.34, 26.14], [6.37, 0.3, 26.64], [5.5, 7.35, 26.22], [2.34, 12.02, 26.25], [4.4, 0.95, 26.22], [9.17, 14.07, 27.69], [5.52, 5.86, 27.41], [6.13, 10.23, 39.22], [3.27, 10.21, 39.16], [5.24, 6.57, 37.37], [5.35, 9.0, 37.38], [3.17, 7.79, 37.38], [3.27, 10.25, 35.93], [4.58, 7.81, 35.32], [6.13, 10.28, 34.83], [3.92, 9.05, 33.28], [4.03, 11.51, 33.28], [6.01, 7.82, 33.28], [6.01, 10.18, 31.71], [3.3, 10.26, 31.14], [4.5, 7.89, 29.8], [2.67, 11.63, 29.24], [2.4, 9.31, 29.01], [4.78, 10.45, 28.95], [4.48, 9.4, 26.23], [5.9, 5.32, 39.22], [3.04, 5.29, 39.16], [5.0, 1.66, 37.37], [5.12, 4.09, 37.38], [2.94, 2.87, 37.38], [3.03, 5.33, 35.93], [4.35, 2.9, 35.32], [5.9, 5.37, 34.83], [3.69, 4.14, 33.28], [3.8, 6.6, 33.28], [5.78, 2.91, 33.28], [5.79, 5.54, 31.7], [2.99, 5.37, 31.21], [4.33, 2.94, 30.67], [2.17, 6.52, 29.05], [2.09, 4.15, 29.04], [4.23, 5.21, 29.17], [4.61, 2.92, 27.38], [1.71, 7.77, 39.22], [7.46, 7.75, 39.16], [0.82, 4.12, 37.37], [0.93, 6.55, 37.38], [7.36, 5.33, 37.38], [7.45, 7.79, 35.93], [8.77, 5.35, 35.32], [1.71, 7.83, 34.83], [8.11, 6.6, 33.28], [8.22, 9.05, 33.28], [1.59, 5.37, 33.28], [1.89, 7.81, 31.7], [7.48, 7.85, 31.25], [8.76, 5.42, 30.68], [6.85, 9.11, 29.29], [6.83, 6.63, 29.28], [8.89, 7.94, 29.25], [8.5, 5.48, 27.27], [5.67, 0.4, 39.22], [2.8, 0.38, 39.16], [5.47, 11.49, 37.37], [5.58, 13.91, 37.38], [3.4, 12.7, 37.38], [2.8, 0.42, 35.93], [4.81, 12.72, 35.32], [5.66, 0.46, 34.83], [4.15, 13.97, 33.28], [3.57, 1.68, 33.28], [6.25, 12.73, 33.28], [5.67, 0.4, 31.73], [2.82, 0.45, 31.23], [4.87, 12.8, 30.25], [2.16, 1.79, 29.33], [2.62, 14.14, 29.17], [4.24, 0.54, 29.2], [3.72, 13.66, 26.82], [1.48, 2.86, 39.22], [7.23, 2.84, 39.16], [1.28, 13.94, 37.37], [0.7, 1.63, 37.38], [7.12, 0.42, 37.38], [7.22, 2.88, 35.93], [8.54, 0.44, 35.32], [1.47, 2.91, 34.83], [7.87, 1.69, 33.28], [7.99, 4.14, 33.28], [1.36, 0.45, 33.28], [1.45, 2.89, 31.78], [7.15, 2.97, 31.22], [8.49, 0.53, 30.44], [6.52, 4.24, 29.16], [6.42, 1.75, 29.2], [8.58, 3.07, 29.26], [0.76, 1.99, 26.95], [1.94, 12.69, 39.22], [7.69, 12.66, 39.16], [1.05, 9.03, 37.37], [1.16, 11.46, 37.38], [7.59, 10.24, 37.38], [7.69, 12.7, 35.93], [9.0, 10.27, 35.32], [1.94, 12.74, 34.83], [8.34, 11.51, 33.28], [8.45, 13.97, 33.28], [1.83, 10.28, 33.28], [2.04, 12.78, 31.78], [7.66, 12.75, 31.29], [9.03, 10.26, 30.74], [7.06, 13.99, 28.92], [7.09, 11.44, 29.34], [9.18, 12.66, 29.47], [0.65, 10.88, 27.35]], "largest_force_eV_per_A": 0.054}, "notes_on_the_results": {"warnings": ["Zn₂SiO₄'s bare levels, and so the dipole, are those of its partly filled plane, and may be far from a real surface's. So may the line-up, where the crystals hardly bond.", "The joined cell has rearranged, moving an atom of Zn in Zn₂SiO₄ by 2.6 Å and an atom of Y in YNi₂ by 2.1 Å, and another search could end elsewhere.", "The crystals have begun to react or mix, and the values include that. These atoms have lost at least half of their shortest bonds to their own crystal, and are bonded to the other: 4 Zn of Zn₂SiO₄ (from O to Ni) and 1 Y of YNi₂ (from Ni to O).", "Alone, the slab of Zn₂SiO₄ has rearranged, moving an atom of Zn by 1.2 Å. Its bare levels are that slab's, and the work is measured against it."]}, "run_times": ["structure search with the learned potential PET-MAD and D3 (318 atoms): 1,501 s on 16 vCPUs (Intel Xeon).", "r²SCAN+rVV10 potentials and edges of a bulk crystal in our DFT code (42 atoms): 16 s on 16 vCPUs (Intel Xeon).", "HSE06 band edges of a bulk crystal in our DFT code (42 atoms): 19 s on 60 vCPUs (AMD EPYC).", "r²SCAN+rVV10 relaxation of a slab in our DFT code, 8 runs (108 to 318 atoms): 150 to 4,586 s each on 16 vCPUs (AMD EPYC, Intel Xeon).", "r²SCAN+rVV10 single point of a slab in our DFT code, 3 runs (318 atoms): 503 to 681 s each on 60 vCPUs (AMD EPYC, Intel Xeon).", "r²SCAN+rVV10 single point of a slab in our DFT code, 4 runs (108 to 210 atoms): 187 to 340 s each on 16 vCPUs (AMD EPYC, Intel Xeon)."]}